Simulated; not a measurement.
{"material": "amorphous Si₄₇Al₄₆Ti₇ oxynitride with 11% N", "family": "silicate, aluminate and oxynitride glasses", "design": {"Al": 46, "Mg": 0, "Sr": 0, "La": 0, "Y": 0, "Sc": 0, "Ta": 0, "Ti": 7, "nitrogen": 11}, "nominal_atomic_percent": {"Si": 17.55, "Al": 17.18, "Ti": 2.61, "O": 55.76, "N": 6.89}, "method": "One small cell of this glass, which a learned potential quenched from the melt. r²SCAN in the DFT code relaxed the atoms without spin, in a cell whose volume the potential had set, and HSE06 was run on the result. A gap lies between a cell's highest filled and lowest empty levels at Γ, so tail and defect states count. The formation energy is from the elements' crystals and O₂ and N₂ molecules, with no correction. The quench is many orders of magnitude faster than any real melt's, and the glass has no hydrogen or pores, so a deposited film may be denser or lighter. This composition may crystallise, unmix or lose nitrogen when it is really melted.", "check_against_measurements": "None of these values has been checked against measurements.", "atoms_in_the_cell": {"Al": 13, "N": 5, "O": 44, "Si": 14, "Ti": 2}, "shows_crystalline_order": false, "formation_energy_ev_per_atom": -2.804, "r2scan_gap_ev": 3.099, "hse06_gap_ev": 4.325, "relaxation": {"converged": true, "steps": 8, "energy_change_ev": -0.082, "largest_force_left_ev_per_angstrom": 0.012}, "structure_from_the_learned_potential": {"cubic_cell_side_angstrom": 10.041, "positions_angstrom": {"Al": [[2.845, 5.437, 2.296], [7.817, 0.607, 2.411], [2.464, 8.429, 7.009], [0.732, 0.248, 1.636], [2.963, 8.763, 3.035], [0.429, 4.187, 4.541], [1.679, 5.404, 9.883], [3.854, 0.94, 0.961], [4.005, 3.917, 6.12], [3.528, 7.856, 0.124], [1.749, 2.577, 0.351], [0.327, 0.186, 7.182], [3.365, 1.363, 7.747]], "N": [[1.553, 7.655, 5.517], [0.211, 0.157, 5.359], [5.053, 0.744, 6.994], [6.789, 3.924, 3.445], [4.28, 3.081, 4.515]], "O": [[7.017, 1.818, 8.555], [1.344, 2.453, 4.127], [2.24, 7.948, 8.829], [3.284, 7.084, 3.463], [1.177, 8.971, 3.12], [9.185, 5.076, 3.808], [5.117, 3.412, 7.391], [2.676, 2.905, 6.973], [6.975, 6.637, 3.722], [1.911, 4.185, 1.141], [3.48, 0.107, 3.978], [9.566, 0.865, 2.838], [0.864, 3.382, 8.92], [2.667, 6.509, 0.863], [8.554, 4.209, 9.489], [7.371, 9.237, 9.548], [7.082, 2.571, 6.035], [6.442, 8.307, 7.415], [10.021, 8.658, 7.942], [0.085, 6.439, 9.733], [0.607, 4.317, 6.282], [7.768, 1.379, 0.81], [6.34, 8.918, 5.019], [4.453, 4.821, 2.346], [0.243, 1.649, 0.492], [3.075, 1.724, 9.511], [9.087, 2.693, 4.602], [7.412, 8.992, 2.577], [4.068, 8.372, 6.43], [3.459, 5.549, 5.804], [9.502, 1.49, 7.882], [3.446, 9.153, 1.348], [2.234, 1.333, 1.824], [0.503, 8.959, 0.544], [8.963, 8.079, 4.484], [5.279, 0.564, 0.116], [8.114, 5.691, 1.536], [2.267, 5.251, 8.259], [4.552, 2.191, 2.199], [5.124, 7.63, 9.608], [7.008, 1.358, 3.707], [2.126, 0.144, 7.356], [1.786, 5.24, 3.832], [7.569, 6.673, 9.171]], "Si": [[0.598, 8.07, 9.285], [7.776, 5.352, 3.122], [6.062, 2.114, 7.201], [5.11, 3.567, 3.081], [7.391, 8.195, 3.982], [5.464, 9.15, 6.406], [7.414, 2.683, 4.476], [6.555, 7.931, 8.965], [6.778, 0.678, 9.748], [0.055, 1.426, 4.307], [2.543, 6.418, 4.816], [0.439, 8.649, 4.623], [1.538, 3.995, 7.534], [8.512, 5.72, 10.028]], "Ti": [[3.176, 1.82, 3.647], [9.063, 2.409, 9.32]]}}, "structure_relaxed_by_dft": {"cubic_cell_side_angstrom": 10.041, "positions_angstrom": {"Al": [[2.843, 5.452, 2.306], [7.837, 0.579, 2.383], [2.472, 8.417, 7.0], [0.761, 0.231, 1.665], [2.991, 8.78, 3.07], [0.4, 4.199, 4.552], [1.681, 5.426, 9.884], [3.869, 0.954, 0.975], [4.02, 3.922, 6.128], [3.534, 7.864, 0.136], [1.763, 2.58, 0.349], [0.314, 0.177, 7.185], [3.369, 1.351, 7.74]], "N": [[1.557, 7.665, 5.511], [0.206, 0.166, 5.358], [5.05, 0.722, 7.002], [6.779, 3.937, 3.447], [4.271, 3.087, 4.511]], "O": [[7.008, 1.812, 8.547], [1.34, 2.47, 4.14], [2.229, 7.953, 8.839], [3.291, 7.086, 3.478], [1.194, 8.973, 3.125], [9.17, 5.124, 3.831], [5.137, 3.406, 7.386], [2.684, 2.907, 6.973], [6.951, 6.647, 3.734], [1.912, 4.196, 1.126], [3.491, 0.128, 4.035], [9.58, 0.863, 2.841], [0.881, 3.343, 8.91], [2.661, 6.521, 0.874], [8.59, 4.2, 9.522], [7.358, 9.231, 9.508], [7.067, 2.5, 6.001], [6.47, 8.281, 7.368], [9.991, 8.656, 7.945], [0.082, 6.451, 9.745], [0.605, 4.318, 6.288], [7.813, 1.347, 0.771], [6.317, 8.94, 4.986], [4.45, 4.837, 2.343], [0.26, 1.644, 0.5], [3.085, 1.706, 9.514], [9.076, 2.711, 4.591], [7.427, 8.97, 2.554], [4.075, 8.336, 6.435], [3.45, 5.545, 5.804], [9.482, 1.485, 7.883], [3.449, 9.159, 1.37], [2.247, 1.34, 1.837], [0.484, 8.977, 0.544], [8.959, 8.091, 4.472], [5.314, 0.56, 0.18], [8.098, 5.704, 1.548], [2.25, 5.244, 8.261], [4.526, 2.217, 2.212], [5.108, 7.663, 9.562], [7.022, 1.35, 3.659], [2.118, 0.128, 7.358], [1.779, 5.244, 3.833], [7.549, 6.659, 9.172]], "Si": [[0.589, 8.083, 9.289], [7.759, 5.371, 3.134], [6.058, 2.098, 7.187], [5.097, 3.588, 3.088], [7.384, 8.199, 3.974], [5.468, 9.13, 6.396], [7.405, 2.669, 4.444], [6.558, 7.926, 8.928], [6.783, 0.675, 9.731], [0.046, 1.444, 4.312], [2.535, 6.417, 4.817], [0.43, 8.653, 4.621], [1.535, 3.985, 7.533], [8.506, 5.719, 10.037]], "Ti": [[3.169, 1.825, 3.658], [9.093, 2.389, 9.34]]}}, "run_times": ["a learned potential's quench at 7 K/ps in LAMMPS, 4 melts to a run, 4 runs (399 atoms): 3,558 to 4,199 s each on 4 vCPUs (AMD EPYC).", "a learned potential's quench of 6 small cells in LAMMPS (80 atoms): 260 s on 4 vCPUs (AMD EPYC).", "r²SCAN relaxation, 6 runs (78 to 80 atoms): 36 to 132 s each on 16 vCPUs (Intel Xeon).", "r²SCAN single point, 6 runs (78 to 80 atoms): 8 to 12 s each on 16 vCPUs (Intel Xeon).", "HSE06 single point, 6 runs (78 to 80 atoms): 23 to 40 s each on 16 vCPUs (Intel Xeon)."]}